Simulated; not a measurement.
{"formula": "La3Ni2Pt13", "space_group": "P6/mmm", "property": "magnetic ground state among collinear orders", "method": {"name": "r²SCAN", "program": "dft", "known_error": "On metals of V to Ni other than oxides and halides in our tests, it told rightly whether a magnet has a net moment or is an antiferromagnet in 82 of 96, made strong magnets' net moments 14% too large on average, and gave moments to 13 of 22 that have no magnetic order. Its competing phases and elements may have used any of our builds. Put on one zero, their energies agreed within 0.13 meV per atom in nine of ten, but about one magnetic run in fifty ended in another state."}, "notes": ["The moments are spins alone, and a site's is that within a sphere whose radius is about 0.4 of its atom's shortest bond.", "A label such as Pt1 counts that element's sites, in the structure's order.", "The values with spin–orbit coupling rest on a further run, with no atom moved and the spins started along c. All the others leave it out.", "Moments that are too large can reverse the polarisation's sign, as they do in iron.", "In our tests r²SCAN made most magnetic metals' net moments too large, a few by over half. A weak moment can be several times too large, and even a large one may not be real."], "caution": "Some of these results are doubtful; see the notes after them.", "structure": {"cell": {"a": 5.398, "c": 12.879}, "sites": [["La", "1a", 0, 0, 0], ["La", "2e", 0, 0, 0.3321], ["Ni", "2c", "1/3", "2/3", 0], ["Pt", "3g", 0.5, 0, 0.5], ["Pt", "4h", "1/3", "2/3", 0.3282], ["Pt", "6i", 0.5, 0, 0.1551]], "relaxed_in": "r²SCAN", "starting_structure": "a guess, made by putting other elements into another crystal's structure, and relaxing or resizing it with learned potentials"}, "values": {"magnetic_order": "ferromagnetic", "kind_of_order_is_decided_in_this_method": false, "net_moment_μB_per_formula_unit": 0.72, "magnetisation_T": 0.026, "site_moments_μB": {"Ni": 0.41, "Pt1": -0.05, "Pt2": -0.03, "Pt3": 0.05}, "spin_polarisation_at_fermi_level_percent": -13, "with_spin_orbit": {"sizes_of_spin_moments_μB": {"Ni": 0.31}, "net_spin_moment_μB_per_formula_unit": 0.52}, "without_it_on_the_same_k_points": {"sizes_of_spin_moments_μB": {"Ni": 0.39}, "net_spin_moment_μB_per_formula_unit": 0.63}, "list_of_orders": [{"order": "parallel spins", "energy_meV_per_magnetic_atom": 0}, {"order": "no moments", "energy_meV_per_magnetic_atom": 5.4}]}, "ground_state": {"method": "r²SCAN", "program": "dft", "energy_above_hull_meV_per_atom": 0}, "notes_on_the_results": {"notes": ["By their coarse meshes of k-points, the list's energies can be several meV off.", "The polarisation is averaged over about 0.1 eV, and is negative since it favours the minority spin.", "The magnetic order is undecided, since the lowest states are too close to rank with confidence. One of them has no moments, and the values are for another. DFT often gives a metal weak moments that the real one lacks, so this one's may not be real.", "This is the lowest state found from ten collinear starts. The list's distances and energies, per Ni, are from rougher runs with fewer k-points, on the structure relaxed from parallel spins. With the two compared states relaxed and with the full k-points, the best other state lies 0.4 meV per Ni higher."]}}